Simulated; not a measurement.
{"formula": "ZrPd4Pt", "space_group": "Cmmm", "property": "plasma frequency and Fermi velocity", "method": {"name": "r²SCAN", "program": "The DFT code and BoltzTraP2 26.3.1", "known_error": "In our tests on 28 metals, its plasma frequencies missed the measured ones by 13% in the median and were mostly too high, most of all in the magnets Fe and FeSn, at 1.7 and 2.6 times the measured."}, "notes": ["BoltzTraP2 interpolated the bands from 904 irreducible k-points. The sums over the Fermi surface are at 300 K, without spin–orbit coupling. The plasma frequency is Drude's, unscreened. All electrons are taken to have one mean free path λ, which isn't calculated. Correlations that make electrons heavier are left out."], "structure": {"cell": {"a": 3.995, "b": 11.786, "c": 4.018}, "sites": [["Zr", "2a", 0, 0, 0], ["Pd", "4i", 0, 0.3356, 0], ["Pd", "4j", 0, 0.1678, 0.5], ["Pt", "2c", 0.5, 0, 0.5]], "relaxed_in": "r²SCAN", "starting_structure": "a guess, made by putting other elements into another crystal's structure, and relaxing or resizing it with learned potentials"}, "values": {"plasma_frequency_eV": 4.25, "rms_fermi_velocity_1e5_m_per_s": 5.31, "resistivity_times_mean_free_path_1e-16_ohm_m2": 15.5, "lowest_plasma_frequency_eV": 3.95, "highest_plasma_frequency_eV": 4.45, "resistivity_times_mean_free_path_along_best_axis_1e-16_ohm_m2": 14.5, "resistivity_times_mean_free_path_along_worst_axis_1e-16_ohm_m2": 16.9}, "ground_state": {"method": "r²SCAN", "program": "dft", "energy_above_hull_meV_per_atom": 0, "magnetic_order": "none"}, "notes_on_the_results": {"notes": ["The plasma frequency is 4.45 eV along a, 4.34 along c and 3.95 along b, with a root mean square of 4.25. On their own k-mesh, these sums have 0.39 states per eV and atom at the Fermi level.", "The resistivity times λ is 14.5 × 10⁻¹⁶ Ω m² along a, 15.4 along c and 16.9 along b, with a harmonic mean of 15.5."]}, "run_times": {"this_property": ["r²SCAN single point with band energies, 3 runs (6 atoms, 480 k-points): from 19 s (bands at 136 k-points) to 27 s (bands at 320 k-points) on 4 vCPUs (AMD EPYC), summing to 71 s.", "r²SCAN single point with band energies, 2 runs (6 atoms, 480 k-points): 9 s (bands at 342 k-points) and 16 s (bands at 904 k-points) on 16 vCPUs (AMD EPYC).", "BoltzTraP2, band interpolation and Boltzmann transport, 3 runs (6 atoms, 5 bands): from 7 s (136 irreducible k-points) to 8 s (904 irreducible k-points) on 4 vCPUs (Intel Xeon), summing to 22 s.", "Together these used 13 vCPU-minutes."]}}